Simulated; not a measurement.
{"formula": "Y6MoSb2", "space_group": "P-62m", "property": "magnetic ground state among collinear orders", "method": {"name": "r²SCAN+rVV10", "program": "dft", "known_error": "On metals with no moment on V to Ni or in an f shell in our tests, it told rightly whether a magnet has a net moment or is an antiferromagnet in 4 of 7, gave moments to 7 of 18 that have no magnetic order, and made weak magnets' moments several times too large. Its competing phases and elements may have used any of our builds. Put on one zero, their energies agreed within 0.13 meV per atom in nine of ten, but about one magnetic run in fifty ended in another state."}, "notes": ["The moments are spins alone, and a site's is that within a sphere whose radius is about 0.4 of its atom's shortest bond.", "A label such as Y1 counts that element's sites, in the structure's order.", "The values with spin–orbit coupling rest on a further run, with no atom moved and the spins started along c. All the others leave it out."], "caution": "Some of these results are doubtful; see the notes after them.", "values": {"magnetic_order": "ferrimagnetic", "kind_of_order_is_decided_in_this_method": true, "net_moment_μB_per_formula_unit": 0.72, "magnetisation_T": 0.034, "site_moments_μB": {"Y1": 0.11, "Y2": 0.09, "Mo": -0.6}, "spin_polarisation_at_fermi_level_percent": -18, "with_spin_orbit": {"sizes_of_spin_moments_μB": {"Mo": 0.6}, "net_spin_moment_μB_per_formula_unit": 0.71}, "without_it_on_the_same_k_points": {"sizes_of_spin_moments_μB": {"Mo": 0.61}, "net_spin_moment_μB_per_formula_unit": 0.71}, "list_of_orders": [{"order": "parallel spins on Mo", "energy_meV_per_magnetic_atom": 0}, {"order": "no moments", "energy_meV_per_magnetic_atom": 5.3}, {"order": "spins opposed in 2/3 of the Mo–Mo pairs at 8.15 Å (0.3 μB on Mo)", "energy_meV_per_magnetic_atom": 8.4}]}, "structure": {"cell": {"a": 8.149, "c": 4.346}, "sites": [["Y", "3f", 0.4019, 0, 0], ["Y", "3g", 0.7609, 0, 0.5], ["Mo", "1a", 0, 0, 0], ["Sb", "2d", "1/3", "2/3", 0.5]], "relaxed_in": "r²SCAN+rVV10", "starting_structure": "a guess, made by putting other elements into another crystal's structure, and relaxing or resizing it with learned potentials"}, "ground_state": {"method": "r²SCAN+rVV10", "program": "dft", "energy_above_hull_meV_per_atom": 41}, "notes_on_the_results": {"notes": ["By their coarse meshes of k-points, the list's energies can be several meV off.", "The polarisation is averaged over about 0.1 eV, and is negative since it favours the minority spin.", "The largest moments, on Mo, are outweighed by an opposed spin that is spread over the other atoms and between them. DFT often gives a metal weak moments that the real one lacks, so this one's may not be real.", "This is the lowest state found from six collinear starts. The list's distances and energies, per Mo, are from rougher runs with fewer k-points, on the structure relaxed from parallel spins. With the two compared states relaxed and with the full k-points, the best other state whose large spins aren't parallel lies 5.6 meV per Mo higher."]}}